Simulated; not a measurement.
{"formula": "Cs2YP2S7", "space_group": "C2", "property": "Bader charges", "method": {"name": "r²SCAN+rVV10, with Bader's analysis of the density", "program": "our DFT code", "known_error": "In our tests on over 100 crystals, our DFT code's and VASP's mean charges of an element differed by 0.01 e in the median, and by about 0.3 e at most, in perchlorates, where our DFT code's match a calculation with all the electrons."}, "notes": ["Sites are numbered by element in the order of the structure's list, and are given only where an element's atoms differ by 0.05 e or more.", "A Bader charge is not an oxidation state: in a salt it's usually smaller, and in an alloy it also counts how the atoms share the space.", "Our own script averages the atoms' charges, and gives any maximum of the density on a bond between two like atoms of a non-metal or metalloid to those atoms.", "The remaining notes are on the crystal's structure and ground state.", "The gap in r²SCAN+rVV10 is typically 20 to 30% too narrow, by our tests."], "values": {"mean_charges_e": {"Cs": 0.83, "Y": 2.06, "P": 1.5, "S": -0.96}, "charges_of_unlike_sites_e": {"P1": 1.37, "P2": 1.62, "S1": -0.98, "S2": -0.95, "S3": -0.95, "S4": -0.93, "S5": -0.93, "S6": -0.98, "S7": -0.99}, "mean_basin_volumes_Å3": {"Cs": 36.8, "Y": 15.0, "P": 10.2, "S": 30.3}}, "structure": {"cell": {"a": 20.609, "b": 6.859, "c": 9.673, "beta": 110.07}, "sites": [["Cs", "4c", 0.0285, 0, 0.2645], ["Cs", "4c", 0.206, 0.4941, 0.3489], ["Y", "4c", 0.1554, 0.5184, 0.8428], ["P", "4c", 0.0508, 0.5004, 0.4836], ["P", "4c", 0.1644, 0.979, 0.0452], ["S", "4c", 0.0268, 0.498, 0.2657], ["S", "4c", 0.101, 0.7436, 0.5906], ["S", "4c", 0.1027, 0.2653, 0.5979], ["S", "4c", 0.1004, 0.7451, 0.0184], ["S", "4c", 0.1079, 0.2294, -0.0026], ["S", "4c", 0.2235, 0.9224, 0.917], ["S", "4c", 0.2325, 0.9921, 0.2573]], "relaxed_in": "r²SCAN+rVV10", "starting_structure": "a guess, made by putting other elements into another crystal's structure, and relaxing or resizing it with learned potentials"}, "ground_state": {"method": "r²SCAN+rVV10", "program": "our DFT code", "energy_above_hull_meV_per_atom": 0, "magnetic_order": "none"}, "run_times": {"this_property": ["Our DFT code, r²SCAN+rVV10 single point with Bader charges (24 atoms, 64 k-points): 34 s on 16 vCPUs (Intel Xeon)."]}}